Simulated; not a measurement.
{"material": "P-4m2 InGaAs₂(001) [zincblende (100)] on P4/nmm SnO(001)", "family": "junctions of semiconductors and insulators", "design": {"substrate": "SnO", "film": "InGaAs2", "fit": 1}, "method": "One abrupt interface between two stoichiometric slabs in vacuum, at 0 K, with the film strained to the substrate. Indices are on the axes of each space group's standard setting. Each crystal was relaxed beforehand in r²SCAN+rVV10 in VASP. The learned potential PET-MAD ranked its faces and endings, and with D3 chose the arrangement, and but for magnetic metals and some other magnets set the film's thinning and inner displacements and each slab's far face, which DFT holds as they are. r²SCAN+rVV10 in our DFT code (PAW, 480 eV, dipole correction) relaxed up to 6 Å on each side of the interface, and the same atoms of each slab alone, for up to three pairs of endings. The values are those of the pair with the highest work of separation less the cost of its two cuts, which is the potential's less what the bare slabs gain in DFT. Band edges are those of the unstrained bulk crystals in HSE06, plus any spin–orbit shift from r²SCAN in VASP, lined up by the atoms' potentials in each slab's middle, and followed to the interface along any field there.", "check_against_measurements": {"summary": "The valence offsets were compared with published measurements on 103 pairs, whatever face was measured, and the conduction offsets on 40, many of them derived from measured gaps. They were 0.91 and 0.93 eV off (root mean square). Half of the valence offsets were within 0.38 eV, but 19 missed by over 1 eV, and the worst by 3.9 eV. Sorted afterwards, those with a face that is said to be made neutral by a partly filled plane, or with a warning of a field, did no better than predicting no change, and those with a gap of over 6 eV were about 1.2 eV off. The work and the dipole are unchecked. About a fifth of the library was added after this comparison: most of its magnets, ordered alloys and semimetals, every crystal of over 24 atoms, and those with Pr, Nd or a noble gas.", "properties": {"valence offset": {"bar": "missed, with a mean error in a change of 0.92 eV, against a bar of 0.35 and 1.76 for predicting no change", "least_change_taken_as_resolved": "0.95 eV"}, "conduction offset": {"bar": "missed, with a mean error in a change of 0.70 eV, against a bar of 0.35 and 1.42 for predicting no change", "least_change_taken_as_resolved": "0.95 eV"}}}, "warnings": ["Under this face, InGaAs₂'s ordered cell has planes with unlike shares of In and Ga, where a random alloy's are alike. So its bare levels and the values belong to this ordering and ending, and needn't be the alloy's.", "InGaAs₂ is a small ordered cell, which stands for a crystal whose mixed atoms are usually disordered. Its gap and band edges may differ from a random one's by a few tenths of an eV.", "Nothing tests how far the two crystals would react in time, or whether this interface could be grown. Other faces, endings or oxygen contents can give very different values."], "caution": "Some of these results are doubtful; see the notes after them.", "substrate": {"formula": "SnO", "space_group": "P4/nmm", "lattice_lengths_A": [3.797, 3.797, 4.771], "face": "(001)", "cells_in_the_ending": 1, "outer_planes_before_relaxing": "Sn, O₂ at 1.2 Å, Sn at 2.3 Å", "on_the_relaxed_bare_face": "each element's outermost atom lies at a depth of 0.0 Å for Sn and 1.2 Å for O", "hse06_gap_eV": 0.24, "r2scan_rvv10_gap_without_spin_orbit_coupling_eV": -0.01, "spin_orbit_coupling_included": true, "bare_ionisation_energy_eV": 4.36, "bare_electron_affinity_eV": 4.12}, "film": {"formula": "InGaAs2", "space_group": "P-4m2", "lattice_lengths_A": [4.129, 4.129, 5.929], "face": "(001)", "cells_in_the_ending": 2, "outer_planes_before_relaxing": "Ga, As₂ at 1.4 Å, In₂ at 3.0 Å", "on_the_relaxed_bare_face": "each element's outermost atom lies at a depth of 0.0 Å for Ga, 0.0 Å for As and 1.7 Å for In", "note": "The lattice lengths are the unstrained crystal's, and the bare levels the strained film's.", "hse06_gap_eV": 0.56, "r2scan_rvv10_gap_without_spin_orbit_coupling_eV": 0.33, "spin_orbit_coupling_included": true, "bare_ionisation_energy_eV": 4.99, "bare_electron_affinity_eV": 4.43}, "fit": "4 cells of InGaAs₂(001) on 5 of SnO(001), with [010] along [120], in 72.1 Å² and 164 atoms; the film is strained by +2.8% and +2.8% in the plane and −2.9% along its normal", "values": {"valence_offset_eV": 0.04, "conduction_offset_eV": 0.35, "work_of_separation_J_per_m2": 0.23, "shortest_distance_across_A": 2.95, "interface_dipole_eV": 0.66, "alignment": "between types I and II, as the two valence edges are nearly level"}, "standard_errors": {}, "definitions": {"valence_offset_eV": "The film's valence edge less the substrate's.", "conduction_offset_eV": "The film's conduction edge less the substrate's.", "work_of_separation_J_per_m2": "The energy to part the interface into two relaxed slabs, with the film still strained.", "shortest_distance_across_A": "The shortest distance between an atom of the substrate and one of the film.", "interface_dipole_eV": "How far joining raises the film's levels against the substrate's, from where a common vacuum level puts them."}, "search": ["the learned potential PET-MAD, with D3's dispersion, relaxed 32 placings of 2 pairs of endings, and has a work of separation of 0.22 J/m² for this one", "SnO ends, before relaxing and in one cell of its face, in Sn, O₂ at 1.2 Å, Sn at 2.3 Å", "InGaAs₂(001) is made neutral by a partly filled outer plane, and ends, before relaxing and in 2 cells of its face, in Ga, As₂ at 1.4 Å, In₂ at 3.0 Å", "InGaAs₂'s indices are on its ordered cell's axes, and its (001) is the (100) face of its parent zincblende"], "other_endings": ["in the same DFT with InGaAs₂ ending in In, As₂ at 1.6 Å, Ga₂ at 3.0 Å, which ranks 0.02 J/m² behind: valence offset +0.19 eV, conduction offset +0.51 eV, dipole +0.50 eV and work of separation 0.27 J/m², with a bare ionisation energy of 4.67 eV for InGaAs₂ and In–Sn nearest across (its joined cell's furthest atom, of In, moved 1.20 Å; less sure, for charge in r²SCAN's own bands and a rearranged joined cell)"], "bonding": "shortest distance across 2.95 Å (Ga–Sn, the film's atom first); contacts within 1.17 times their covalent radii and 0.7 Å of both atoms' shortest: Ga–Sn 1.4 per nm² at 2.95 Å", "structure": {"cell_A": [[3.797, 7.594, 0.0], [-7.594, 3.797, 0.0], [0.0, 0.0, 60.48]], "symbols": "Sn O O Sn Sn O O Sn Sn O O Sn Sn O O Sn Sn O O Sn Sn O O Sn Sn O O Sn Sn O O Sn Sn O O Sn Sn O O Sn Sn O O Sn Sn O O Sn Sn O O Sn Sn O O Sn Sn O O Sn Sn O O Sn Sn O O Sn Sn O O Sn Sn O O Sn Sn O O Sn Sn O O Sn Sn O O Sn Sn O O Sn Sn O O Sn Sn O O Sn Ga As As In In As As Ga Ga As As In In As As Ga Ga As As In In As As Ga Ga As As In In As As Ga Ga As As In In As As Ga Ga As As In In As As Ga Ga As As In In As As Ga Ga As As In In As As Ga", "substrate_atoms": 100, "positions_from_the_learned_potential_A": [[-3.8, 5.7, 7.53], [-3.8, 3.8, 8.69], [-1.9, 5.7, 8.69], [-1.9, 3.8, 9.84], [-3.8, 5.7, 12.43], [-3.8, 3.8, 13.58], [-1.9, 5.7, 13.58], [-1.9, 3.8, 14.74], [-3.8, 5.7, 17.2], [-3.8, 3.8, 18.36], [-1.9, 5.7, 18.36], [-1.9, 3.8, 19.51], [-3.8, 5.7, 21.97], [-3.8, 3.8, 23.13], [-1.9, 5.7, 23.13], [-1.9, 3.8, 24.28], [-3.76, 5.7, 26.96], [-3.65, 3.79, 28.15], [-1.87, 5.81, 28.22], [-1.81, 3.85, 29.23], [-3.8, 9.5, 7.53], [-3.8, 7.6, 8.69], [-1.9, 9.5, 8.69], [-1.9, 7.6, 9.84], [-3.8, 9.49, 12.43], [-3.8, 7.59, 13.58], [-1.9, 9.49, 13.58], [-1.9, 7.59, 14.74], [-3.8, 9.49, 17.2], [-3.8, 7.59, 18.36], [-1.9, 9.49, 18.36], [-1.9, 7.59, 19.51], [-3.8, 9.49, 21.97], [-3.8, 7.59, 23.13], [-1.9, 9.49, 23.13], [-1.9, 7.59, 24.28], [-3.88, 9.49, 26.95], [-3.89, 7.6, 28.05], [-1.89, 9.55, 27.91], [-1.97, 7.73, 29.33], [-0.0, 1.9, 7.53], [-0.01, 0.0, 8.69], [-5.7, 5.7, 8.69], [-5.7, 3.8, 9.84], [-0.0, 1.9, 12.43], [0.0, 0.0, 13.58], [-5.7, 5.7, 13.58], [-5.7, 3.8, 14.74], [-0.0, 1.9, 17.2], [0.0, 0.0, 18.36], [-5.7, 5.7, 18.36], [-5.7, 3.8, 19.51], [-0.0, 1.9, 21.97], [0.0, 0.0, 23.13], [-5.7, 5.7, 23.13], [-5.7, 3.8, 24.28], [-0.05, 1.81, 26.98], [3.72, 7.52, 28.18], [-5.71, 5.54, 27.99], [-5.69, 3.73, 29.24], [-0.0, 5.7, 7.53], [-0.01, 3.8, 8.69], [1.89, 5.7, 8.69], [1.89, 3.8, 9.84], [-0.0, 5.7, 12.43], [-0.0, 3.8, 13.58], [1.9, 5.7, 13.58], [1.9, 3.8, 14.74], [-0.0, 5.7, 17.2], [-0.0, 3.8, 18.36], [1.9, 5.7, 18.36], [1.9, 3.8, 19.51], [-0.0, 5.7, 21.97], [-0.0, 3.8, 23.13], [1.9, 5.7, 23.13], [1.9, 3.8, 24.28], [-0.0, 5.78, 27.04], [-0.07, 3.8, 27.99], [1.81, 5.69, 28.25], [-5.74, 7.5, 29.27], [-3.8, 1.9, 7.53], [-0.01, 7.6, 8.69], [-1.9, 1.9, 8.69], [1.89, 7.6, 9.84], [-0.0, 9.49, 12.43], [-0.0, 7.59, 13.58], [-1.9, 1.9, 13.58], [1.9, 7.59, 14.74], [-0.0, 9.49, 17.2], [-0.0, 7.59, 18.36], [-1.9, 1.9, 18.36], [1.9, 7.59, 19.51], [-0.0, 9.49, 21.97], [-0.0, 7.59, 23.13], [-1.9, 1.9, 23.13], [1.9, 7.59, 24.28], [-3.71, 1.88, 27.03], [0.05, 7.68, 28.32], [-1.82, 1.87, 28.37], [1.92, 7.55, 29.38], [-6.15, 6.62, 52.95], [1.6, 7.5, 52.94], [-0.61, 3.86, 52.94], [-5.2, 3.78, 51.29], [-1.41, 1.88, 51.29], [-7.11, 4.72, 49.72], [-3.3, 2.84, 49.72], [-6.15, 6.63, 48.4], [-2.36, 4.73, 48.4], [1.44, 7.57, 47.08], [-0.46, 3.78, 47.08], [-5.2, 3.78, 45.52], [-1.41, 1.88, 45.52], [-7.1, 4.73, 43.97], [-3.31, 2.83, 43.97], [-6.15, 6.63, 42.65], [-2.36, 4.73, 42.65], [1.44, 7.57, 41.32], [-0.46, 3.78, 41.32], [-5.2, 3.78, 39.77], [-1.41, 1.88, 39.77], [-7.1, 4.73, 38.21], [-3.31, 2.83, 38.21], [-6.15, 6.63, 36.89], [-2.36, 4.73, 36.89], [1.42, 7.55, 35.58], [-0.46, 3.76, 35.59], [-5.27, 3.82, 34.0], [-1.48, 1.89, 34.04], [0.56, 1.29, 32.4], [-3.55, 2.52, 32.43], [-2.29, 4.43, 31.96], [-0.46, 8.52, 52.95], [-4.09, 5.6, 52.94], [-2.51, 9.55, 52.94], [0.49, 5.68, 51.29], [-3.3, 7.58, 51.29], [-1.41, 6.62, 49.72], [-5.2, 8.53, 49.72], [-0.46, 8.52, 48.4], [-4.26, 10.42, 48.4], [-4.26, 5.68, 47.08], [-2.36, 9.47, 47.08], [0.49, 5.68, 45.52], [-3.31, 7.57, 45.52], [-1.41, 6.63, 43.97], [-5.2, 8.52, 43.97], [-0.46, 8.52, 42.65], [-4.26, 10.42, 42.65], [-4.26, 5.68, 41.32], [-2.36, 9.47, 41.32], [0.49, 5.68, 39.77], [-3.31, 7.57, 39.77], [-1.41, 6.63, 38.21], [-5.2, 8.52, 38.21], [-0.46, 8.52, 36.89], [-4.26, 10.42, 36.89], [-4.25, 5.7, 35.55], [-2.35, 9.48, 35.56], [0.54, 5.61, 34.02], [-3.21, 7.57, 33.97], [-1.31, 6.55, 32.35], [-5.14, 8.52, 32.38], [3.18, 6.91, 31.96]], "relaxed_positions_A": [[-3.8, 5.7, 7.53], [-3.8, 3.8, 8.69], [-1.9, 5.7, 8.69], [-1.9, 3.8, 9.84], [-3.8, 5.7, 12.43], [-3.8, 3.8, 13.58], [-1.9, 5.7, 13.58], [-1.9, 3.8, 14.74], [-3.8, 5.7, 17.2], [-3.8, 3.8, 18.36], [-1.9, 5.7, 18.36], [-1.9, 3.8, 19.51], [-3.8, 5.7, 21.97], [-3.8, 3.8, 23.13], [-1.9, 5.7, 23.13], [-1.9, 3.8, 24.28], [-3.77, 5.71, 26.8], [-3.69, 3.82, 28.0], [-1.88, 5.78, 28.03], [-1.84, 3.87, 29.09], [-3.8, 9.5, 7.53], [-3.8, 7.6, 8.69], [-1.9, 9.5, 8.69], [-1.9, 7.6, 9.84], [-3.8, 9.49, 12.43], [-3.8, 7.59, 13.58], [-1.9, 9.49, 13.58], [-1.9, 7.59, 14.74], [-3.8, 9.49, 17.2], [-3.8, 7.59, 18.36], [-1.9, 9.49, 18.36], [-1.9, 7.59, 19.51], [-3.8, 9.49, 21.97], [-3.8, 7.59, 23.13], [-1.9, 9.49, 23.13], [-1.9, 7.59, 24.28], [-3.86, 9.52, 26.81], [-3.85, 7.61, 27.91], [-1.89, 9.56, 27.84], [-1.95, 7.72, 29.15], [-0.0, 1.9, 7.53], [-0.01, 0.0, 8.69], [-5.7, 5.7, 8.69], [-5.7, 3.8, 9.84], [0.0, 1.9, 12.43], [0.0, 0.0, 13.58], [-5.7, 5.7, 13.58], [-5.7, 3.8, 14.74], [0.0, 1.9, 17.2], [0.0, 0.0, 18.36], [-5.7, 5.7, 18.36], [-5.7, 3.8, 19.51], [0.0, 1.9, 21.97], [0.0, 0.0, 23.13], [-5.7, 5.7, 23.13], [-5.7, 3.8, 24.28], [-0.05, 1.84, 26.84], [3.73, 7.56, 28.05], [-5.71, 5.61, 27.87], [-5.68, 3.79, 29.11], [-0.0, 5.7, 7.53], [-0.01, 3.8, 8.69], [1.89, 5.7, 8.69], [1.89, 3.8, 9.84], [0.0, 5.7, 12.43], [0.0, 3.8, 13.58], [1.9, 5.7, 13.58], [1.9, 3.8, 14.74], [0.0, 5.7, 17.2], [0.0, 3.8, 18.36], [1.9, 5.7, 18.36], [1.9, 3.8, 19.51], [0.0, 5.7, 21.97], [0.0, 3.8, 23.13], [1.9, 5.7, 23.13], [1.9, 3.8, 24.28], [0.0, 5.77, 26.86], [-0.05, 3.8, 27.9], [1.84, 5.7, 28.05], [-5.73, 7.53, 29.1], [-3.8, 1.9, 7.53], [-0.01, 7.6, 8.69], [-1.9, 1.9, 8.69], [1.89, 7.6, 9.84], [0.0, 9.49, 12.43], [0.0, 7.59, 13.58], [-1.9, 1.9, 13.58], [1.9, 7.59, 14.74], [0.0, 9.49, 17.2], [0.0, 7.59, 18.36], [-1.9, 1.9, 18.36], [1.9, 7.59, 19.51], [0.0, 9.49, 21.97], [0.0, 7.59, 23.13], [-1.9, 1.9, 23.13], [1.9, 7.59, 24.28], [-3.73, 1.91, 26.87], [0.02, 7.66, 28.08], [-1.87, 1.91, 28.17], [1.89, 7.57, 29.25], [-6.15, 6.59, 52.99], [1.61, 7.46, 52.97], [-0.61, 3.82, 52.98], [-5.2, 3.75, 51.33], [-1.4, 1.85, 51.33], [-7.1, 4.69, 49.76], [-3.3, 2.8, 49.76], [-6.15, 6.59, 48.44], [-2.35, 4.69, 48.44], [1.45, 7.54, 47.12], [-0.45, 3.74, 47.12], [-5.2, 3.74, 45.56], [-1.4, 1.85, 45.56], [-7.1, 4.69, 44.01], [-3.3, 2.8, 44.01], [-6.15, 6.59, 42.68], [-2.35, 4.69, 42.68], [1.45, 7.54, 41.36], [-0.45, 3.74, 41.36], [-5.2, 3.74, 39.81], [-1.4, 1.85, 39.81], [-7.1, 4.69, 38.25], [-3.3, 2.8, 38.25], [-6.15, 6.59, 36.93], [-2.35, 4.69, 36.93], [1.43, 7.54, 35.61], [-0.46, 3.73, 35.62], [-5.21, 3.78, 34.02], [-1.47, 1.87, 34.06], [0.57, 1.21, 32.42], [-3.5, 2.51, 32.4], [-2.28, 4.46, 31.95], [-0.45, 8.49, 52.99], [-4.09, 5.56, 52.97], [-2.51, 9.52, 52.98], [0.5, 5.64, 51.33], [-3.3, 7.54, 51.33], [-1.41, 6.59, 49.76], [-5.2, 8.5, 49.76], [-0.45, 8.49, 48.44], [-4.25, 10.39, 48.44], [-4.25, 5.64, 47.12], [-2.35, 9.44, 47.12], [0.5, 5.64, 45.56], [-3.3, 7.54, 45.56], [-1.4, 6.59, 44.01], [-5.2, 8.49, 44.01], [-0.45, 8.49, 42.68], [-4.25, 10.39, 42.68], [-4.25, 5.64, 41.36], [-2.35, 9.44, 41.36], [0.5, 5.64, 39.81], [-3.3, 7.54, 39.81], [-1.4, 6.59, 38.25], [-5.2, 8.49, 38.25], [-0.45, 8.49, 36.93], [-4.25, 10.39, 36.93], [-4.24, 5.66, 35.59], [-2.34, 9.45, 35.59], [0.5, 5.61, 34.06], [-3.22, 7.52, 34.0], [-1.3, 6.58, 32.35], [-5.19, 8.43, 32.42], [3.28, 6.77, 32.24]], "largest_force_eV_per_A": 0.051}, "notes_on_the_results": {"warnings": ["r²SCAN all but closes SnO's gap, so its edges are less sure.", "InGaAs₂'s bare levels, and so the dipole, are those of its partly filled plane, and may be far from a real surface's. So may the line-up, where the crystals hardly bond."]}, "run_times": ["structure search with the learned potential PET-MAD and D3 (164 atoms): 343 s on 16 vCPUs (AMD EPYC).", "r²SCAN+rVV10 potentials and edges of a bulk crystal in our DFT code, 2 runs (4 atoms): 6 to 7 s each on 16 vCPUs (AMD EPYC, Intel Xeon).", "HSE06 band edges of a bulk crystal in our DFT code, 2 runs (4 atoms): 7 to 8 s each on 16 vCPUs (AMD EPYC).", "r²SCAN+rVV10 relaxation of a slab in our DFT code, 5 runs (64 to 164 atoms): 43 to 700 s each on 16 vCPUs (AMD EPYC, Intel Xeon).", "r²SCAN+rVV10 single point of a slab in our DFT code, 2 runs (164 atoms): 237 to 531 s each on 60 vCPUs (AMD EPYC, Intel Xeon).", "r²SCAN+rVV10 single point of a slab in our DFT code, 3 runs (64 to 100 atoms): 93 to 180 s each on 16 vCPUs (AMD EPYC, Intel Xeon)."]}